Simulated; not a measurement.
{"formula": "Fr2RbCuF6", "space_group": "Fm-3m", "property": "band gap", "method": {"name": "HSE06, without phonons or spin–orbit coupling, but for the values that name the coupling", "program": "dft", "known_error": "In our tests on 44 magnetic insulators of 3d metals, HSE06 missed the measured gap, mostly an edge of absorption, by 0.7 eV on average, and was usually too wide."}, "notes": ["Whether the gap is direct is judged in the zone of the magnetic cell, which is twice as large as the crystal's primitive cell and folds its bands.", "Excitations within a partly filled d shell can absorb light far below this gap.", "That is with the moments along c, and is only an estimate, since a magnet's band edges may be other states in the two methods.", "The remaining notes are on the crystal's structure and ground state.", "Nearly all the compounds of Fr from which the hull is built are copies of like elements' compounds, so a missing competing phase is likelier than usual.", "r²SCAN can choose the wrong magnetic order, or give one to a crystal that really has none."], "structure": {"cell": {"a": 9.208}, "sites": [["Fr", "8c", 0.25, 0.25, 0.25], ["Rb", "4a", 0, 0, 0], ["Cu", "4b", 0.5, 0.5, 0.5], ["F", "24e", 0.2933, 0, 0]], "relaxed_in": "r²SCAN", "starting_structure": "a guess, made by putting other elements into another crystal's structure, with its cell estimated from like compounds, by learned potentials and a fit to DFT's volumes"}, "values": {"band_gap_eV": 4.3, "gap_type": "direct", "least_direct_gap_eV": 4.3, "band_gap_with_spin_orbit_eV": 4.29}, "ground_state": {"method": "r²SCAN", "program": "dft", "energy_above_hull_meV_per_atom": 0, "band_gap_eV": 2.33, "band_gap_with_spin_orbit_eV": 2.32, "magnetic_order": "antiferromagnetic"}, "notes_on_the_results": {"notes": ["The gap with spin–orbit coupling is HSE06's, less the 0.01 eV that the coupling takes from the gap in r²SCAN on this structure."]}, "run_times": {"this_property": ["HSE06 single point with band energies (20 atoms, 16 k-points, bands at 4 k-points, spin-polarised): 56 s on 32 vCPUs (Intel Xeon)."]}}